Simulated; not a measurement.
{"property": "segregation of a dopant, solute or vacancy to a planar fault", "host": "Ge", "host_structure": "diamond-cubic", "fault": "coherent twin boundary on (1 1 1)", "guest": "As on a site of Ge, at a charge of +1", "series": ["Guests on sites of Ge at the coherent twin boundary on (1 1 1) in diamond-cubic Ge"], "definition": "A segregation energy is that of the cell with the guest at a site, less that with it at the reference, 7.8 Å from the fault's middle. A negative one means that the fault binds the guest. The cell has a uniform background of opposite charge, and no free carriers. The record is for this charge alone, which needn't be the stable one.", "method": "r²SCAN in VASP 6.6.1, with plane waves and PAW, in a fixed periodic cell of 240 sites, in which the faults lie 16 Å apart and the guest 13.9 Å from its images. The learned potential PET-MAD, which knows no charge, relaxed 20 starts, with the guest or its neighbours pushed off each site. r²SCAN relaxed every atom, from each ideal site, shaken and without symmetry. It took the PAW files Ge and As, and our own optimiser moved the atoms. Any Bader charges are critic2's, on VASP's grid, and any moments are within the PAW spheres. The plane waves had a cutoff of 350 eV, with Gaussian smearing of 0.01 eV, and energies are taken to zero width. The k-mesh was 2×2×1, shifted off Γ. Each final structure was run with and without spin, unless it had closed shells and a gap of over 0.4 eV, and the lower state kept. HSE06 and PBEsol repeated the main sites as single points on r²SCAN's structures, at 350 and 350 eV. The structures were scaled by 1.004 for PBEsol, which brings the pure host to that functional's own volume. HSE06 began from r²SCAN's spin, at the one k-point (¼, ¼, ¼) and with a coarser grid for the orbitals, and its energies add r²SCAN's change from those to its own mesh and grid. There is no spin–orbit coupling, and no vibration or temperature. Neighbours are listed out to 3.00 Å, or to 1.22 times the nearest one's distance if that is more. The clean fault's and the perfect crystal's values are from smaller cells, with their own meshes and cutoffs. VASP's warning BRMIX is harmless where it comes from starting a charged cell with neutral atoms' densities.", "known_errors": "No segregation energy has been checked against a measurement. Wider or longer cells moved ten guests' energies by 0.003 eV (3%) on average, and at most by 0.019. A search with about three times the starts, and harder shakes, changed one of 32 cases drawn at random by over 0.01 eV: an interstitial H, by 0.08. None of those guests had a lone pair. Any checks and tests that are quoted were made in another program, our DFT code, on like cells. On 33 cases in semiconductors, the two programs' segregation energies differed on average by 0.005 eV (2%) in r²SCAN and 0.004 (2%) in HSE06, and at most by 0.04 of 1.5 eV.", "segregation_energy_on_the_site_nearest_the_fault's_middle_eV": {"r2SCAN": -0.031, "HSE06": -0.026, "PBEsol": -0.035}, "agreement": "The methods agree on the sign. They span 0.009, or 29% of their mean size.", "sites": [{"height_ang": -1.24, "segregation_energy_eV": {"r2SCAN": -0.031, "HSE06": -0.026, "PBEsol": -0.035}, "r2SCAN": {"without_the_guest": {"stacking": "hexagonal", "neighbours_ang": "3 Ge at 2.460, 1 Ge at 2.479"}, "neighbours_ang": "3 Ge at 2.507, 1 Ge at 2.528", "move_off_the_site_ang": 0.0, "bader_charge_e": -0.4, "gap_on_a_mesh_that_misses_the_band_edges_eV": 0.74}}, {"height_ang": -2.06, "segregation_energy_eV": {"r2SCAN": -0.015, "HSE06": -0.013, "PBEsol": -0.017}, "r2SCAN": {"without_the_guest": {"stacking": "cubic", "neighbours_ang": "4 Ge at 2.459"}, "neighbours_ang": "4 Ge at 2.504", "move_off_the_site_ang": 0.0, "bader_charge_e": -0.4, "gap_on_a_mesh_that_misses_the_band_edges_eV": 0.7}}, {"height_ang": -4.52, "segregation_energy_eV": {"r2SCAN": 0.002}, "r2SCAN": {"without_the_guest": {"stacking": "cubic", "neighbours_ang": "4 Ge at 2.458"}, "neighbours_ang": "1 Ge at 2.500, 3 Ge at 2.506", "move_off_the_site_ang": 0.0, "bader_charge_e": -0.4, "gap_on_a_mesh_that_misses_the_band_edges_eV": 0.78}}, {"height_ang": -5.33, "segregation_energy_eV": {"r2SCAN": -0.004}, "r2SCAN": {"without_the_guest": {"stacking": "cubic", "neighbours_ang": "4 Ge at 2.459"}, "neighbours_ang": "4 Ge at 2.506", "move_off_the_site_ang": 0.0, "bader_charge_e": -0.4, "gap_on_a_mesh_that_misses_the_band_edges_eV": 0.79}}, {"height_ang": -7.79, "role": "the reference", "stands_at_eV": 0.0, "r2SCAN": {"without_the_guest": {"stacking": "cubic", "neighbours_ang": "4 Ge at 2.459"}, "neighbours_ang": "4 Ge at 2.506", "move_off_the_site_ang": 0.0, "bader_charge_e": -0.4, "gap_on_a_mesh_that_misses_the_band_edges_eV": 0.78}}], "clean_fault_r2SCAN": {"energy_mJ_per_m2": 33.8, "expansion_along_the_normal_ang": 0.009, "volume_for_each_site_ang3": 22.92}, "perfect_crystal_r2SCAN": {"space_group": "Fd-3m (227)", "unstrained_cell_to_which_the_indices_refer": {"a_ang": 5.68, "b_ang": 5.68, "c_ang": 5.68, "alpha": 90.0, "beta": 90.0, "gamma": 90.0}, "bulk_modulus_at_fixed_shape_and_sites_GPa": 73, "unstrained_gap_on_its_own_denser_mesh_eV": 0.37}, "structures_r2SCAN": {"about": "The atoms are those nearest the guest, in Å from it, with z along the fault's normal.", "cell_ang": [[12.049, -6.957, 0.0], [0.0, 13.913, 0.0], [0.0, 0.0, 32.812]], "at_a_height_of_-1.24_ang": ["As 0.000 0.000 0.000", "Ge 2.045 1.181 -0.837", "Ge 0.000 -2.363 -0.837", "Ge -2.047 1.182 -0.838", "Ge 0.000 0.000 2.528", "Ge 0.000 -2.306 -3.298", "Ge -1.997 1.153 -3.298", "Ge 1.997 1.153 -3.298", "Ge 1.996 3.495 0.018", "Ge 4.025 -0.018 0.018", "Ge -2.028 -3.476 0.018", "Ge 2.029 -3.476 0.018", "Ge -4.025 -0.018 0.017", "Ge -1.996 3.496 0.018", "Ge 2.027 1.170 3.301", "Ge -0.001 -2.341 3.301", "Ge -2.028 1.170 3.301"], "at_the_reference": ["As 0.000 0.000 0.000", "Ge 0.000 -0.001 2.505", "Ge 2.045 1.180 -0.838", "Ge 0.000 -2.362 -0.838", "Ge -2.046 1.181 -0.838", "Ge 1.996 3.495 0.014", "Ge 4.025 -0.018 0.014", "Ge -2.028 -3.477 0.014", "Ge 2.028 -3.477 0.013", "Ge -4.025 -0.018 0.013", "Ge -2.027 -1.170 3.276", "Ge 2.028 -1.170 3.275", "Ge 0.001 2.341 3.275", "Ge -1.997 3.495 0.013", "Ge 1.996 1.153 -3.301", "Ge -0.001 -2.306 -3.301", "Ge -1.998 1.153 -3.301"]}, "run_times": ["r²SCAN relaxation of the perfect crystal, in VASP (2 atoms): 169 s on 16 vCPUs (AMD EPYC).", "r²SCAN relaxation of a fault, with single points of it and of the perfect crystal, in VASP (20 atoms): 282 s on 32 vCPUs (AMD EPYC).", "a search of a guest's sites and forms on the learned potential PET-MAD (240 atoms): 87 s on 16 vCPUs (AMD EPYC).", "r²SCAN runs of the wide cell without a guest, in VASP, 2 runs (240 atoms): 865 to 3,998 s each on 32 vCPUs (AMD EPYC).", "r²SCAN relaxation and single point of a guest at one site, in VASP, 5 runs (240 atoms): 1,976 to 3,279 s each on 32 vCPUs (AMD EPYC).", "HSE06 single points on r²SCAN's structures, in VASP, 3 runs (240 atoms): 4,430 to 6,469 s each on 32 vCPUs (AMD EPYC, Intel Xeon).", "PBEsol search for the perfect crystal's volume, in VASP (2 atoms): 15 s on 16 vCPUs (AMD EPYC).", "PBEsol single points on r²SCAN's structures, in VASP, 3 runs (240 atoms): 513 to 930 s each on 32 vCPUs (AMD EPYC)."]}